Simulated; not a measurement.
{"material": "Pm-3m ZrIr₃(111) on Pnna BiNbO₄(010)", "family": "metals on semiconductors and insulators", "design": {"substrate": "BiNbO4", "film": "ZrIr3", "fit": 1}, "method": "One abrupt interface between two stoichiometric slabs in vacuum, at 0 K, with the film strained to the substrate. Indices are on the axes of each space group's standard setting. Each crystal was relaxed beforehand in r²SCAN+rVV10 in VASP. The learned potential PET-MAD ranked its faces and endings, and with D3 chose the arrangement, and but for magnetic metals and some other magnets set the film's thinning and inner displacements and each slab's far face, which DFT holds as they are. r²SCAN+rVV10 in our DFT code (PAW, 480 eV, dipole correction) relaxed up to 6 Å on each side of the interface, and the same atoms of each slab alone, for up to three pairs of endings. The values are those of the pair with the highest work of separation less the cost of its two cuts, which is the potential's less what the bare slabs gain in DFT. Band edges are those of the unstrained bulk crystals in HSE06, plus any spin–orbit shift from r²SCAN in VASP, lined up by the atoms' potentials in each slab's middle, and followed to the interface along any field there.", "check_against_measurements": {"summary": "The barriers were compared with published measurements on 249 pairs, whatever face was measured and with a pair's two barriers related by its measured gap, and were 0.45 eV off for electrons and 0.53 for holes (root mean square), with the largest misses on wide gaps. Their differences between two substrates under one metal beat predicting none, though for electrons only narrowly without the gaps of over 5 eV, but those between two metals on one substrate didn't: they were 0.44 eV off against 0.38, though 70% of those measured at 0.2 eV or more had the right sign. The works were compared with those of 62 pairs, mostly from liquid drops on ceramics or glass and then raised by 28% (the median by which the solid metals' calculated surface energies exceed their liquids' measured surface tensions), and were 0.76 J/m² too high on average, most of all on nitrides, SiC and diamond, and their differences were worse than predicting none (1.04 against 0.54 J/m²). The dipole is unchecked. Where two metals' barriers were calculated to differ by 0.65 eV or more, the measured difference was typically a third of that, so a ranking of metals is the calculation's, and may not hold in real contacts. The 25 electron barriers that were calculated at 0.6 eV or less, with 1.5 eV or more for holes, were 0.5 eV too low on average. About a fifth of the library was added after this comparison: most of its magnets, ordered alloys and semimetals, every crystal of over 24 atoms, and those with Pr, Nd or a noble gas. Eleven electron barriers with those metals, seven of them Cr's, were then 0.77 eV off, or 0.43 without Cr on BN, which was 2.2 eV too low. Three more were stopped unfinished.", "properties": {"electron barrier": {"bar": "missed, with an error in a change of substrate of 0.63 eV, against a bar of 0.40 and 1.31 for predicting no change", "least_change_taken_as_resolved": "0.65 eV"}, "hole barrier": {"bar": "missed, with an error in a change of substrate of 0.80 eV, against a bar of 0.40 and 1.71 for predicting no change", "least_change_taken_as_resolved": "0.8 eV"}}, "failed": {"a barrier's change between two metals on one substrate": "an error of 0.44 eV, against a bar of 0.40 and 0.38 for predicting no change", "work of separation": "an error in a change of 1.04 J/m², against a bar of 0.45 and 0.54 for predicting no change"}}, "warnings": ["Nothing tests how far the two crystals would react in time, or whether this interface could be grown. Other faces, endings or oxygen contents can give very different values."], "caution": "Some of these results are doubtful; see the notes after them.", "substrate": {"formula": "BiNbO4", "space_group": "Pnna", "lattice_lengths_A": [5.681, 11.672, 4.98], "face": "(010)", "cells_in_the_ending": 1, "outer_planes_before_relaxing": "Bi, O₂ at 1.2 Å, O₂ at 2.2 Å, Nb₂ at 2.9 Å (the cut goes through a plane of Bi₂, and leaves it partly filled, with Bi)", "on_the_relaxed_bare_face": "each element's outermost atom lies at a depth of 0.0 Å for Bi, 0.5 Å for O and 2.1 Å for Nb", "hse06_gap_eV": 4.14, "r2scan_rvv10_gap_without_spin_orbit_coupling_eV": 3.42, "spin_orbit_coupling_included": true, "bare_ionisation_energy_eV": 5.98, "bare_electron_affinity_eV": 1.84}, "film": {"formula": "ZrIr3", "space_group": "Pm-3m", "lattice_lengths_A": [3.943, 3.943, 3.943], "face": "(111)", "cells_in_the_ending": 1, "outer_planes_before_relaxing": "ZrIr₃, ZrIr₃ at 2.3 Å", "on_the_relaxed_bare_face": "each element's outermost atom lies at a depth of 0.0 Å for Zr and 0.1 Å for Ir", "note": "The lattice lengths are the unstrained crystal's, and the bare levels the strained film's.", "bare_work_function_eV": 4.72}, "fit": "2 cells of ZrIr₃(111) on 2 of BiNbO₄(010), with [10-1] along [100], in 56.6 Å² and 144 atoms; the film is strained by +3.1% and +1.9% in the plane and −1.0% along its normal", "values": {"electron_barrier_eV": 1.67, "hole_barrier_eV": 2.47, "work_of_separation_J_per_m2": 1.49, "shortest_distance_across_A": 2.0, "interface_dipole_eV": 1.22}, "standard_errors": {}, "definitions": {"electron_barrier_eV": "The substrate's conduction edge less the Fermi level.", "hole_barrier_eV": "The Fermi level less the substrate's valence edge.", "work_of_separation_J_per_m2": "The energy to part the interface into two relaxed slabs, with the film still strained.", "shortest_distance_across_A": "The shortest distance between an atom of the substrate and one of the film.", "interface_dipole_eV": "How far joining raises the film's levels against the substrate's, from where a common vacuum level puts them."}, "search": ["the learned potential PET-MAD, with D3's dispersion, relaxed 32 placings, and has a work of separation of 1.62 J/m² for this one", "BiNbO₄ ends, before relaxing and in one cell of its face, in Bi, O₂ at 1.2 Å, O₂ at 2.2 Å, Nb₂ at 2.9 Å (the cut goes through a plane of Bi₂, and leaves it partly filled, with Bi)", "ZrIr₃ ends, before relaxing and in one cell of its face, in ZrIr₃, ZrIr₃ at 2.3 Å"], "other_endings": [], "bonding": "shortest distance across 2.00 Å (Zr–O, the film's atom first); contacts within 1.17 times their covalent radii and 0.7 Å of both atoms' shortest: Zr–O 3.5 per nm² at 2.00–2.06 Å, Ir–O 1.8 per nm² at 2.33 Å, Ir–Bi 10.6 per nm² at 2.63–3.20 Å", "structure": {"cell_A": [[0.0, 5.681, 0.0], [-9.96, 0.0, 0.0], [0.0, 0.0, 50.4]], "symbols": "Bi O O O O Nb Nb O O O O Bi Bi O O O O Nb Nb O O O O Bi Bi O O O O Nb Nb O O O O Bi Bi O O O O Nb Nb O O O O Bi Bi O O O O Nb Nb O O O O Bi Bi O O O O Nb Nb O O O O Bi Bi O O O O Nb Nb O O O O Bi Bi O O O O Nb Nb O O O O Bi Zr Ir Ir Ir Zr Ir Ir Ir Zr Ir Ir Ir Zr Ir Ir Ir Zr Ir Ir Ir Zr Ir Ir Ir Zr Ir Ir Ir Zr Ir Ir Ir Zr Ir Ir Ir Zr Ir Ir Ir Zr Ir Ir Ir Zr Ir Ir Ir", "substrate_atoms": 96, "positions_from_the_learned_potential_A": [[-1.4, 4.16, 7.54], [-4.69, 5.04, 8.26], [-0.61, 2.34, 8.12], [-2.52, 0.7, 9.32], [-2.39, 3.71, 9.34], [-1.27, 1.89, 9.89], [-3.86, 4.85, 10.0], [-5.0, 0.7, 10.67], [-9.89, 3.49, 10.64], [-2.94, 5.19, 11.76], [-2.09, 2.36, 11.66], [-1.37, 4.26, 12.85], [-3.61, 1.42, 12.85], [-2.07, 0.47, 14.0], [-2.91, 3.31, 14.0], [-0.02, 4.88, 15.1], [-4.96, 2.04, 15.1], [-3.73, 3.7, 15.77], [-1.24, 0.86, 15.77], [-2.47, 4.88, 16.44], [-2.51, 2.04, 16.44], [-0.42, 0.47, 17.53], [-4.56, 3.31, 17.53], [-1.12, 4.26, 18.69], [-3.86, 1.42, 18.69], [-4.56, 5.21, 19.84], [-0.42, 2.37, 19.84], [-2.51, 0.8, 20.94], [-2.47, 3.64, 20.94], [-1.24, 1.98, 21.6], [-3.73, 4.82, 21.6], [-4.96, 0.8, 22.27], [-0.02, 3.64, 22.27], [-2.91, 5.21, 23.37], [-2.07, 2.37, 23.37], [-1.37, 4.26, 24.52], [-3.61, 1.42, 24.52], [-1.99, 0.55, 25.67], [-2.94, 3.38, 25.66], [-9.79, 5.13, 26.83], [-5.1, 2.4, 26.66], [-3.6, 3.61, 27.53], [-1.01, 0.79, 27.4], [-2.33, 4.89, 28.02], [-2.64, 2.01, 28.0], [-0.39, 0.77, 29.32], [-4.61, 3.66, 29.23], [-3.39, 0.64, 29.68], [-6.38, 4.16, 7.54], [-9.67, 5.04, 8.26], [-5.59, 2.34, 8.12], [-7.5, 0.7, 9.32], [-7.37, 3.71, 9.34], [-6.25, 1.89, 9.89], [-8.84, 4.85, 10.0], [-0.02, 0.7, 10.67], [-4.91, 3.49, 10.64], [-7.92, 5.19, 11.76], [-7.07, 2.36, 11.66], [-6.35, 4.26, 12.85], [-8.59, 1.42, 12.85], [-7.05, 0.47, 14.0], [-7.89, 3.31, 14.0], [-5.0, 4.88, 15.1], [-9.93, 2.04, 15.1], [-8.71, 3.7, 15.77], [-6.22, 0.86, 15.77], [-7.44, 4.88, 16.44], [-7.49, 2.04, 16.44], [-5.4, 0.47, 17.53], [-9.54, 3.31, 17.53], [-6.1, 4.26, 18.69], [-8.84, 1.42, 18.69], [-9.54, 5.21, 19.84], [-5.4, 2.37, 19.84], [-7.49, 0.8, 20.94], [-7.44, 3.64, 20.94], [-6.22, 1.98, 21.6], [-8.71, 4.82, 21.6], [-9.93, 0.8, 22.27], [-5.0, 3.64, 22.27], [-7.89, 5.21, 23.37], [-7.05, 2.37, 23.37], [-6.35, 4.26, 24.52], [-8.59, 1.42, 24.52], [-6.98, 0.51, 25.58], [-7.92, 3.35, 25.68], [-4.73, 5.22, 26.77], [-0.16, 2.34, 26.8], [-8.75, 3.6, 27.68], [-5.97, 0.86, 27.17], [-7.36, 4.93, 28.0], [-7.66, 1.94, 27.93], [-5.62, 0.88, 29.12], [-9.48, 3.6, 29.39], [-7.77, 0.65, 29.63], [-8.43, 3.54, 42.84], [-5.94, 4.95, 42.85], [-8.43, 0.7, 42.86], [-5.94, 2.12, 42.85], [-6.79, 0.7, 40.69], [-9.27, 4.95, 40.68], [-6.79, 3.54, 40.68], [-9.27, 2.13, 40.68], [-0.15, 0.7, 38.41], [-7.62, 2.12, 38.41], [-0.15, 3.54, 38.41], [-7.62, 4.96, 38.41], [-8.46, 3.54, 36.12], [-5.97, 4.95, 36.18], [-8.49, 0.7, 36.16], [-5.97, 2.12, 36.18], [-6.83, 0.7, 33.99], [-9.36, 4.98, 33.84], [-6.68, 3.54, 33.92], [-9.36, 2.09, 33.84], [-0.35, 0.72, 31.41], [-7.58, 2.18, 31.81], [-0.02, 3.55, 31.54], [-7.57, 4.87, 31.82], [-3.45, 0.7, 42.84], [-0.96, 2.11, 42.85], [-3.45, 3.54, 42.86], [-0.96, 4.96, 42.85], [-1.81, 3.54, 40.69], [-4.29, 2.11, 40.68], [-1.81, 0.7, 40.68], [-4.29, 4.97, 40.68], [-5.13, 3.54, 38.41], [-2.64, 4.96, 38.41], [-5.13, 0.7, 38.41], [-2.64, 2.12, 38.41], [-3.49, 0.7, 36.14], [-0.98, 2.11, 36.17], [-3.48, 3.54, 36.17], [-0.98, 4.97, 36.17], [-1.76, 3.54, 33.98], [-4.33, 2.16, 33.9], [-1.8, 0.7, 33.9], [-4.33, 4.92, 33.9], [-5.12, 3.53, 31.17], [-2.64, 4.84, 31.8], [-5.2, 0.69, 31.8], [-2.67, 2.21, 31.78]], "relaxed_positions_A": [[-1.4, 4.16, 7.54], [-4.69, 5.04, 8.26], [-0.61, 2.34, 8.12], [-2.52, 0.7, 9.32], [-2.39, 3.71, 9.34], [-1.27, 1.89, 9.89], [-3.86, 4.85, 10.0], [-5.0, 0.7, 10.67], [-9.89, 3.49, 10.64], [-2.94, 5.19, 11.76], [-2.09, 2.36, 11.66], [-1.37, 4.26, 12.85], [-3.61, 1.42, 12.85], [-2.07, 0.47, 14.0], [-2.91, 3.31, 14.0], [-0.02, 4.88, 15.1], [-4.96, 2.04, 15.1], [-3.73, 3.7, 15.77], [-1.24, 0.86, 15.77], [-2.47, 4.88, 16.44], [-2.51, 2.04, 16.44], [-0.42, 0.47, 17.53], [-4.56, 3.31, 17.53], [-1.12, 4.26, 18.69], [-3.86, 1.42, 18.69], [-4.56, 5.21, 19.84], [-0.42, 2.37, 19.84], [-2.51, 0.8, 20.94], [-2.47, 3.64, 20.94], [-1.24, 1.98, 21.6], [-3.73, 4.82, 21.6], [-4.96, 0.8, 22.27], [-0.02, 3.64, 22.27], [-2.91, 5.21, 23.37], [-2.07, 2.37, 23.37], [-1.37, 4.26, 24.52], [-3.61, 1.42, 24.52], [-1.98, 0.54, 25.65], [-2.95, 3.37, 25.65], [-9.8, 5.15, 26.84], [-5.14, 2.41, 26.67], [-3.63, 3.6, 27.52], [-1.02, 0.81, 27.39], [-2.37, 4.89, 27.99], [-2.68, 1.98, 27.97], [-0.53, 0.78, 29.34], [-4.59, 3.66, 29.25], [-3.36, 0.61, 29.7], [-6.38, 4.16, 7.54], [-9.67, 5.04, 8.26], [-5.59, 2.34, 8.12], [-7.5, 0.7, 9.32], [-7.37, 3.71, 9.34], [-6.25, 1.89, 9.89], [-8.84, 4.85, 10.0], [-0.02, 0.7, 10.67], [-4.91, 3.49, 10.64], [-7.92, 5.19, 11.76], [-7.07, 2.36, 11.66], [-6.35, 4.26, 12.85], [-8.59, 1.42, 12.85], [-7.05, 0.47, 14.0], [-7.89, 3.31, 14.0], [-5.0, 4.88, 15.1], [-9.93, 2.04, 15.1], [-8.71, 3.7, 15.77], [-6.22, 0.86, 15.77], [-7.44, 4.88, 16.44], [-7.49, 2.04, 16.44], [-5.4, 0.47, 17.53], [-9.54, 3.31, 17.53], [-6.1, 4.26, 18.69], [-8.84, 1.42, 18.69], [-9.54, 5.21, 19.84], [-5.4, 2.37, 19.84], [-7.49, 0.8, 20.94], [-7.44, 3.64, 20.94], [-6.22, 1.98, 21.6], [-8.71, 4.82, 21.6], [-9.93, 0.8, 22.27], [-5.0, 3.64, 22.27], [-7.89, 5.21, 23.37], [-7.05, 2.37, 23.37], [-6.35, 4.26, 24.52], [-8.59, 1.42, 24.52], [-6.97, 0.53, 25.57], [-7.93, 3.34, 25.65], [-4.77, 5.2, 26.77], [-0.17, 2.36, 26.8], [-8.71, 3.6, 27.68], [-6.0, 0.86, 27.19], [-7.34, 4.93, 27.99], [-7.66, 1.93, 27.94], [-5.58, 0.89, 29.15], [-9.46, 3.62, 29.34], [-7.7, 0.63, 29.73], [-8.43, 3.53, 42.86], [-5.93, 4.94, 42.87], [-8.42, 0.68, 42.88], [-5.93, 2.1, 42.87], [-6.78, 0.68, 40.71], [-9.26, 4.93, 40.7], [-6.79, 3.52, 40.7], [-9.26, 2.11, 40.7], [-0.14, 0.68, 38.43], [-7.61, 2.1, 38.43], [-0.14, 3.52, 38.43], [-7.61, 4.95, 38.43], [-8.46, 3.53, 36.14], [-5.97, 4.94, 36.2], [-8.48, 0.69, 36.18], [-5.97, 2.1, 36.2], [-6.82, 0.69, 34.01], [-9.37, 4.99, 33.89], [-6.66, 3.52, 33.96], [-9.37, 2.06, 33.89], [-0.38, 0.71, 31.39], [-7.63, 2.23, 31.85], [-0.05, 3.54, 31.6], [-7.61, 4.8, 31.87], [-3.45, 0.69, 42.86], [-0.95, 2.09, 42.87], [-3.44, 3.52, 42.88], [-0.96, 4.94, 42.87], [-1.8, 3.52, 40.71], [-4.28, 2.09, 40.7], [-1.81, 0.68, 40.7], [-4.28, 4.95, 40.7], [-5.12, 3.52, 38.43], [-2.63, 4.95, 38.43], [-5.12, 0.68, 38.43], [-2.63, 2.1, 38.43], [-3.49, 0.68, 36.17], [-0.99, 2.1, 36.19], [-3.48, 3.53, 36.19], [-0.99, 4.95, 36.19], [-1.79, 3.52, 34.01], [-4.33, 2.12, 33.92], [-1.82, 0.68, 33.93], [-4.34, 4.93, 33.92], [-5.08, 3.53, 31.18], [-2.66, 4.81, 31.83], [-5.26, 0.69, 31.8], [-2.69, 2.21, 31.79]], "largest_force_eV_per_A": 0.029}, "notes_on_the_results": {"known_limit": "Against measurements of liquid metals on crystals with a gap, this method's works of separation did worse than predicting no change. They are those of ideal, clean faces, and can be many times the measured ones, above all on diamond, SiC and nitrides. BiNbO₄'s gap here, which adds spin–orbit shifts from r²SCAN in VASP to HSE06's edges at a set of k-points, is probably wider than HSE06's own. ", "warnings": ["BiNbO₄'s bare levels, and so the dipole, are those of its partly filled plane, and may be far from a real surface's. So may the line-up, where the crystals hardly bond.", "The joined cell has rearranged, moving an atom of Bi in BiNbO₄ by 1.5 Å, and another search could end elsewhere.", "The crystals have begun to react or mix, and the values include that. These atoms have lost at least half of their shortest bonds to their own crystal, and are bonded to the other: 1 O of BiNbO₄ (from Bi to Zr)."]}, "run_times": ["structure search with the learned potential PET-MAD and D3 (144 atoms): 537 s on 16 vCPUs (AMD EPYC).", "r²SCAN+rVV10 potentials and edges of a bulk crystal in our DFT code (24 atoms): 6 s on 16 vCPUs (AMD EPYC).", "HSE06 band edges of a bulk crystal in our DFT code (24 atoms): 8 s on 60 vCPUs (AMD EPYC).", "r²SCAN+rVV10 relaxation of a slab in our DFT code, 3 runs (48 to 144 atoms): 106 to 593 s each on 16 vCPUs (AMD EPYC).", "r²SCAN+rVV10 single point of a slab in our DFT code (144 atoms): 195 s on 60 vCPUs (AMD EPYC).", "r²SCAN+rVV10 single point of a slab in our DFT code, 2 runs (48 to 96 atoms): 77 to 138 s each on 16 vCPUs (AMD EPYC)."]}